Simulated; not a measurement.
{"series": "The 180° wall on (100), with the tetragonal pattern kept and the polar layers in register, moving so that each oxygen stays within its own tetrahedron of cations, in Hf₀.₅Zr₀.₅O₂ (ordered, in planes that alternate along c), on its own relaxed lattice, with a defect at (0, 0, 0) of the non-polar parent's cell, in a supercell of 192 sites", "what_changes": "the defect", "about": "These values are gathered from the members' own records, and the series may have further members that aren't given here. A pair of members is compared in the methods that have both. The methods disagree on it if two put it in opposite orders, each by more than any stated margin, and it's otherwise too close to tell if one is within that margin. Signs are counted likewise. A percentage is null where the mean size is within the margin. Agreement between methods doesn't show that they're right.", "quantities": [{"quantity": "the defect's binding energy to the wall, in eV", "methods_and_checks": ["Plane-wave PAW DFT at 0 K in the DFT code. The structures are r²SCAN+rVV10's, and the other methods are single points on those, scaled to their own lattices. No measured binding energy was found. In cells of 1.5 to 2.25 times the area, those of 54 cases in wurtzites changed on average by 7% of their mean size (one more took another form), three in PbTiO₃ by 27% and nine in HfO₂ by 23%."], "members": [{"member": "Al in place of Hf, with a charge of −1", "note": "By symmetry the defect's site is alike in both domains, so the 0.03 eV between them comes from the cell's size, the walls' potential or a missed form. A free wall's step shifts one domain by 0.6 Å against the other. The fixed cell hinders that, which favours places midway through a step. The clean barrier in this cell is 11% below that of the same wall in its narrowest cell, for equal areas.", "r²SCAN+rVV10": -0.038, "r²SCAN": -0.039, "HSE06": -0.027}, {"member": "Gd in place of Hf, with a charge of −1", "note": "By symmetry the defect's site is alike in both domains, so the 0.03 eV between them comes from the cell's size, the walls' potential or a missed form. A free wall's step shifts one domain by 0.6 Å against the other. The fixed cell hinders that, which favours places midway through a step. The clean barrier in this cell is 11% below that of the same wall in its narrowest cell, for equal areas.", "r²SCAN+rVV10": -0.017, "r²SCAN": -0.014, "HSE06": 0.002}, {"member": "La in place of Hf, with a charge of −1", "note": "A free wall's step shifts one domain by 0.6 Å against the other. The fixed cell hinders that, which favours places midway through a step. The clean barrier in this cell is 11% below that of the same wall in its narrowest cell, for equal areas.", "r²SCAN+rVV10": 0.067, "r²SCAN": 0.068, "HSE06": 0.076}, {"member": "Si in place of Hf, neutral", "note": "Deep in A the defect shifted 1 of the rows beside it by over a third of a reversal. Deep in B the defect shifted 1 of the rows beside it by over a third of a reversal. The defect's own distortion blurs where the wall lies, so the wall's places are only numbered, as the bands join them. A wall can slide as it relaxes, and several starts can end as one, so the numbered places needn't be those where it was put, nor evenly spaced. A free wall's step shifts one domain by 0.6 Å against the other. The fixed cell hinders that, which favours places midway through a step. The clean barrier in this cell is 11% below that of the same wall in its narrowest cell, for equal areas. At its lowest place the wall is partway through a step. Holding it there costs more for a larger area, so the binding depends on the defects' spacing.", "r²SCAN+rVV10": 0.369, "r²SCAN": 0.288, "HSE06": 0.259}, {"member": "Y in place of Hf, with a charge of −1", "note": "By symmetry the defect's site is alike in both domains, so the 0.03 eV between them comes from the cell's size, the walls' potential or a missed form. A free wall's step shifts one domain by 0.6 Å against the other. The fixed cell hinders that, which favours places midway through a step. The clean barrier in this cell is 11% below that of the same wall in its narrowest cell, for equal areas.", "r²SCAN+rVV10": -0.04, "r²SCAN": -0.039, "HSE06": -0.026}, {"member": "Zr in place of Hf, neutral", "note": "A free wall's step shifts one domain by 0.6 Å against the other. The fixed cell hinders that, which favours places midway through a step. The clean barrier in this cell is 11% below that of the same wall in its narrowest cell, for equal areas.", "r²SCAN+rVV10": 0.008, "r²SCAN": 0.007, "HSE06": 0.005}], "agreement": {"margin": 0.02, "all methods": {"on_each_member's_sign": {"agree": 3, "disagree": 0, "too_close_to_tell": 3}, "on_each_pair's_order": {"agree": 11, "disagree": 0, "too_close_to_tell": 4}}, "r²SCAN against r²SCAN+rVV10": {"on_each_member's_sign": {"agree": 4, "disagree": 0, "too_close_to_tell": 2}, "on_each_pair's_order": {"agree": 14, "disagree": 0, "too_close_to_tell": 1}, "mean_difference": -0.013, "mean_absolute_difference_as_percent_of_the_mean_size": 16.3, "mean_absolute_difference_in_changes_between_members_as_percent_of_their_mean_size": 17.9}, "HSE06 against r²SCAN+rVV10": {"on_each_member's_sign": {"agree": 4, "disagree": 0, "too_close_to_tell": 2}, "on_each_pair's_order": {"agree": 13, "disagree": 0, "too_close_to_tell": 2}, "mean_difference": -0.01, "mean_absolute_difference_as_percent_of_the_mean_size": 30.8, "mean_absolute_difference_in_changes_between_members_as_percent_of_their_mean_size": 29.3}}}, {"quantity": "the barrier of the step through the defect, as the mean of its two directions, less the clean wall's, in eV"}, {"quantity": "the highest climb to pass the defect, in the harder direction, less the clean wall's barrier, in eV"}]}